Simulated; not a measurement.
{"reaction": "ZrHCl3 + AlH3 → ZrH2Cl2 + AlH2Cl", "what": "Exchange of ligands in the gas: Cl on Zr changes places with H on the Al of AlH3.", "about": "One reaction of two uncharged molecules in the gas. The first is a precursor for atomic layer or chemical vapour deposition, a fragment of one or the product of its earlier exchanges, and the other a co-reactant, etchant, by-product or radical that it may meet. Such reactions run where doses overlap, and are only analogues of those on a surface. The reaction was listed by rule, so the same pair may react faster in another way, and its molecules may never have been made. Each is taken as a monomer, though some, such as BH3 and many of Al's, dimerise. Formulas show which atoms are joined, and no multiple bonds.", "method": {"program": "PySCF 2.15.1, in Gaussian basis sets with density fitting. Elements beyond Kr have scalar-relativistic core potentials, and lighter ones no relativity.", "search": "The learned potential OrbMol-v2 searched each molecule's shapes, conformers and spins. It sought the path from random guesses with the bonds half made, and by drawing the free molecules together, and followed each saddle down on both sides. Isomers of one complex are taken to interconvert freely.", "structures": "The lowest few forms of each molecule and the lowest path's saddles were relaxed in ωB97X-D3(BJ), in def2-TZVP with def2-SVP on C and H. So were that path's intermediates, and the reactants' complex and the deepest one where the potential binds them by over 34 kJ/mol, in one whole spin. That functional also gave the harmonic vibrations (by finite differences), the dipoles, the Mayer bond orders and the Hirshfeld charges, whose free atoms are spherical, spin-restricted Hartree–Fock ones.", "energies": "Single points on those structures in def2-TZVPD, with no counterpoise correction. ωB97M-V is the main method, and each molecule has the spin that is lowest in it. Open shells are unrestricted, and so is a singlet saddle, pair's complex or molecule with a partly filled d shell, where ωB97X-D3(BJ) finds that lower. Those states were tested for stability only in that functional, from which the others start. The d⁰ molecules of Cr, Ru and Os were tested too, unless a doubt says otherwise, but are taken as open shells only where all four functionals prefer that by 8 kJ/mol or more, since exact exchange favours it. Other singlet molecules are restricted and untested. r²SCAN has no exact exchange, and usually puts barriers too low. Spin–orbit coupling is left out, but for the levels of free O, OH and halogen atoms, which are from separate first-order PBE0 runs in our DFT code.", "CCSD(T)": "On restricted Hartree–Fock orbitals with a frozen core, in def2-TZVPP, plus MP2's change on going to def2-QZVPP. It isn't extrapolated to a complete basis. Transition metals' outer s and p shells, and the d shells of Ga to Br and In to I, are correlated in these valence bases with no counterpoise correction, which overbinds their saddles and complexes (by up to 26 kJ/mol, or 39%, in a few tests in MP2).", "thermal_terms": "Ideal gases at 1 bar, of rigid rotors with unscaled harmonic vibrations, each in one conformer. The entropy of modes under about 100 cm⁻¹ is damped by Grimme's formula. All the methods share these terms.", "rates": "Transition-state theory from the free reactants over each saddle, with Eckart's tunnelling. That is in series with their meeting, as hard spheres 5 Å across, and with the products' parting, by detailed balance with such a meeting (or for a single product, with its falling apart at kT/h). They're forward rates, in the limit of high pressure, with any complex in a steady state. An error of 10 kJ/mol changes one eightfold at 300 °C. The shared entropies' error can be tenfold too, and isn't in the spread."}, "known_errors": ["Against measurements on small molecules, ωB97M-V missed three of our five marks. Its reaction enthalpies are off by 7 kJ/mol on average (8%) in 27 cases with no transition metal, which passed, and by 20 (24%) in 14 with one, which missed. Its 16 rates of abstraction are off threefold on average, which passed. Its 12 other rates are off twentyfold, and their changes between like cases by 106%, which missed. The worst are its only two of transition metals: Ti(NMe2)4 with NH3 is ten million times too slow, for no known reason, and Fe(CO)4 with H2, which changes spin, 20,000 times too fast. Its 20 activation energies are off by 7 kJ/mol (42%), which missed. In that order CCSD(T), which lacks that Ti case, is off by 6%, 16%, elevenfold, eightfold and 21%. Four more cases have no calculated rate. Nearly all the rates are of silanes and germanes, and none is of Mo, W, Ru, Rh or Ir, nor of an exchange between centres, a silylation, an addition to an oxo or a transfer of O.", "In 47 random cases with a rate, most of them small, a separate search from other random starts gave one over ten times higher in 1 (2%), by 300,000 times, and over ten times lower in 2.", "DFT refines only the potential's lowest saddle for a stage, unless that fails. "], "molecules": {"ZrHCl3": {"spin": "singlet", "reacting_bonds": ["Zr–Cl 2.31 Å, order 1.11"], "charges_e": ["Zr +0.64"], "dipole_D": 0.07, "symmetry_number": 3}, "AlH3": {"spin": "singlet", "reacting_bonds": ["Al–H 1.59 Å, order 0.95"], "charges_e": ["Al +0.49"], "dipole_D": 0.0, "symmetry_number": 6}, "ZrH2Cl2": {"spin": "singlet", "reacting_bonds": ["Zr–H 1.83 Å, order 0.97"], "charges_e": ["Zr +0.67"], "dipole_D": 0.38, "symmetry_number": 2}, "AlH2Cl": {"spin": "singlet", "reacting_bonds": ["Al–Cl 2.10 Å, order 1.18"], "charges_e": ["Al +0.52"], "dipole_D": 1.3, "symmetry_number": 2}}, "reaction_enthalpy_at_298_K_kJ_mol": {"ωB97M-V": 45.1, "PW6B95-D3(BJ)": 50.0, "PBE0-D3(BJ)": 50.1, "r²SCAN-D4": 51.6, "CCSD(T)": 52.0, "range": "6.9 kJ/mol, 14% of their mean size", "signs": "agree"}, "of_which_zero_point_kJ_mol": 1.1, "reaction_entropy_at_298_K_J_mol_K": 17.9, "ωB97M-V_reaction_free_energy_at_1_bar_kJ_mol": {"100 °C": 38.1, "200 °C": 35.8, "300 °C": 33.4, "400 °C": 31.0}, "paths": [{"whole_spin": "singlet", "tries": 64, "path": "The lowest found. A lower one may exist.", "stages": [{"no_barrier": "On the potential the free reactants can fall together into the products' complex with no barrier. ωB97X-D3(BJ) single points at 20 places on that approach, from +0 to -131 kJ/mol over those molecules in their lowest spins, show none over 4 kJ/mol, though one between two of them wouldn't show, and that functional and basis tend to bind more than ωB97M-V does."}], "lowest_complexes_found": [{"what": "the reactants' complex", "enthalpy_over_the_free_reactants_at_298_K_kJ_mol": {"ωB97M-V": -149.5, "PW6B95-D3(BJ)": -165.5, "PBE0-D3(BJ)": -165.0, "r²SCAN-D4": -164.2, "range": "16.0 kJ/mol, 10% of their mean size", "signs": "agree"}, "entropy_at_298_K_J_mol_K": -159.4, "parting": ["Zr–Cl 2.33 Å, order 1.12", "Al–H 1.66 Å, order 0.61"], "forming": ["Zr–H 2.10 Å, order 0.34", "Al–Cl 4.08 Å, order 0.00"], "other_bonds_between_the_two": ["Zr–Al 2.64 Å, order 0.58", "Zr–H 2.10 Å, order 0.34", "H–Al 1.66 Å, order 0.61"], "charge_on_the_first_reactants_atoms_e": -0.13}]}], "rates": {"no_saddle": "The methods enter only by the reaction's free energy, so their agreement says nothing of the rate's error.", "°C": [100, 200, 300, 400], "log10_rate_constant_cm3_per_molecule_and_s": {"ωB97M-V": [-14.8, -13.4, -12.4, -11.8], "PW6B95-D3(BJ)": [-15.5, -13.9, -12.9, -12.1], "PBE0-D3(BJ)": [-15.5, -13.9, -12.9, -12.2], "r²SCAN-D4": [-15.7, -14.1, -13.0, -12.3], "CCSD(T)": [-15.8, -14.2, -13.1, -12.3], "range": [1.0, 0.8, 0.7, 0.5]}, "ωB97M-V_log10_chance_per_collision": [-5.5, -4.1, -3.2, -2.5], "ωB97M-V_limited_at_300_°C_by": "the products' parting, so this is only a ceiling, and the need to line up can make the real rate far lower"}, "doubts": ["Some of these results are doubtful; see the notes after them."], "notes_on_the_results": {"doubts": ["At 100 °C and 1 bar a complex's free energy in ωB97M-V is 90 kJ/mol under both the free reactants' and the products'. So once collisions have cooled it the pair can be held there, and the products may come far more slowly than this rate, which counts only free reactants."]}, "run_times": ["search over shapes, conformers and spins, with the learned potential OrbMol-v2, 4 runs (4 to 5 atoms): 13 to 18 s each on 4 vCPUs (AMD EPYC, Intel Xeon).", "ωB97X-D3(BJ) relaxations and vibrations, and single points in four functionals, in PySCF (5 atoms): 91 s on 8 vCPUs (AMD EPYC).", "ωB97X-D3(BJ) relaxations and vibrations, and single points in four functionals, in PySCF, 3 runs (4 to 5 atoms): 15 to 141 s each on 4 vCPUs (AMD EPYC, Intel Xeon).", "search for a reaction's path, with the learned potential OrbMol-v2 (9 atoms): 122 s on 16 vCPUs (AMD EPYC).", "ωB97X-D3(BJ) single points along a path, in PySCF (9 atoms): 156 s on 8 vCPUs (AMD EPYC).", "ωB97X-D3(BJ) relaxation of a complex, its vibrations, and single points in four functionals, in PySCF (9 atoms): 463 s on 8 vCPUs (AMD EPYC).", "CCSD(T) in a triple-zeta basis, and MP2 in that and a quadruple-zeta one, in PySCF (5 atoms): 118 s on 8 vCPUs (AMD EPYC).", "CCSD(T) in a triple-zeta basis, and MP2 in that and a quadruple-zeta one, in PySCF, 3 runs (4 to 5 atoms): 7 to 176 s each on 4 vCPUs (AMD EPYC, Intel Xeon)."]}